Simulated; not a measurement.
{"property": "segregation of a dopant, solute or vacancy to a planar fault", "host": "Ta", "host_structure": "bcc", "fault": "top of the slip by 1/2[1 -1 1] on (1 1 0)", "guest": "Sc on a site of Ta", "series": ["Guests on sites of Ta at the top of the slip by 1/2[1 -1 1] on (1 1 0) in bcc Ta"], "definition": "A segregation energy is that of the cell with the guest at a site, less that with it at the reference, 10.6 Å from the fault's middle. A negative one means that the fault binds the guest. The crystal has slipped by 0.50 of the vector, where its energy is highest, so a negative one lowers the barrier to slip.", "method": "r²SCAN, with plane waves and PAW, in a fixed periodic cell of 108 sites, in which the faults lie 21 Å apart and the guest 9.3 Å from its images. The learned potential PET-MAD, which knows no charge, relaxed 15 starts, with the guest or its neighbours pushed off each site. r²SCAN relaxed every atom, from each ideal site, keeping each start's symmetry, with each atomic plane's centre held sideways. The plane waves faded out smoothly about a cutoff of 330 eV, with Gaussian smearing of 0.2 eV, and energies are taken to zero width. It was relaxed on 4×3×1 k-points, and its energy is on 7×6×2 (generalised). The DFT code's search for lower electronic states ran on each final structure, on the coarser mesh, and included magnetic ones. PBEsol and RPBE repeated the main sites as single points on r²SCAN's structures, at 300 and 300 eV. The structures were scaled by 0.993 for PBEsol and 1.010 for RPBE, which brings the pure host to that functional's own volume. There is no spin–orbit coupling, and no vibration or temperature. Neighbours are listed out to 3.49 Å, or to 1.22 times the nearest one's distance if that is more.", "known_errors": "These segregation energies haven't been checked against measurements. Wider or longer cells, or denser k-meshes, moved the energies of ten substitutional solutes in nonmagnetic elemental metals by 0.005 eV (5%) on average, and at most by 0.02. Larger cells weren't tried in compounds. A search with three times the starts and no symmetry changed one of 13 cases drawn at random, none of them an interstitial, by over 0.01 eV. That was Ni in TiN, by 0.06, which can leave its site in several directions. A metal's expansion is an estimate, corrected by the finer mesh's stress and a guessed stiffness, and can differ by 0.05 Å from its relaxed structure's.", "segregation_energy_on_the_site_nearest_the_fault's_middle_eV": {"r2SCAN": -0.296, "PBEsol": -0.302, "RPBE": -0.274}, "agreement": "The methods agree on the sign. They span 0.028, or 10% of their mean size.", "sites": [{"height_ang": -1.24, "segregation_energy_eV": {"r2SCAN": -0.296, "PBEsol": -0.302, "RPBE": -0.274}, "r2SCAN": {"without_the_guest": {"neighbours_ang": "6 Ta at 2.863, 2 Ta at 2.870, 2 Ta at 3.305, 2 Ta at 3.312", "bader_charge_e": -0.02}, "neighbours_ang": "5 Ta at 2.917, 1 Ta at 2.923, 1 Ta at 2.977, 1 Ta at 2.984, 1 Ta at 3.287, 1 Ta at 3.294, 2 Ta at 3.311", "move_off_the_site_ang": 0.01, "bader_charge_e": 1.32, "segregation_on_the_coarser_mesh_eV": -0.288}}, {"height_ang": -3.59, "segregation_energy_eV": {"r2SCAN": -0.07, "PBEsol": -0.057, "RPBE": -0.058}, "r2SCAN": {"without_the_guest": {"neighbours_ang": "2 Ta at 2.848, 4 Ta at 2.862, 2 Ta at 2.870, 2 Ta at 3.292, 2 Ta at 3.305, 2 Ta at 3.312", "bader_charge_e": 0.02}, "neighbours_ang": "3 Ta at 2.922, 3 Ta at 2.926, 2 Ta at 2.936, 2 Ta at 3.291, 2 Ta at 3.296, 2 Ta at 3.303", "move_off_the_site_ang": 0.01, "bader_charge_e": 1.35, "segregation_on_the_coarser_mesh_eV": -0.074}}, {"height_ang": -5.91, "segregation_energy_eV": {"r2SCAN": 0.037}, "r2SCAN": {"without_the_guest": {"neighbours_ang": "2 Ta at 2.848, 4 Ta at 2.862, 2 Ta at 2.867, 2 Ta at 3.292, 4 Ta at 3.307", "bader_charge_e": 0.01}, "neighbours_ang": "5 Ta at 2.920, 3 Ta at 2.928, 3 Ta at 3.296, 2 Ta at 3.301, 1 Ta at 3.306", "move_off_the_site_ang": 0.01, "bader_charge_e": 1.35, "segregation_on_the_coarser_mesh_eV": 0.046}}, {"height_ang": -8.25, "segregation_energy_eV": {"r2SCAN": -0.008}, "r2SCAN": {"without_the_guest": {"neighbours_ang": "6 Ta at 2.862, 2 Ta at 2.867, 6 Ta at 3.306", "bader_charge_e": 0.0}, "neighbours_ang": "3 Ta at 2.927, 5 Ta at 2.933, 3 Ta at 3.302, 3 Ta at 3.307", "move_off_the_site_ang": 0.0, "bader_charge_e": 1.35, "segregation_on_the_coarser_mesh_eV": 0.004}}, {"height_ang": -10.59, "role": "the reference", "stands_at_eV": 0.0, "r2SCAN": {"without_the_guest": {"neighbours_ang": "8 Ta at 2.862, 6 Ta at 3.305", "bader_charge_e": 0.0}, "neighbours_ang": "6 Ta at 2.930, 2 Ta at 2.932, 2 Ta at 3.299, 4 Ta at 3.305", "move_off_the_site_ang": 0.0, "bader_charge_e": 1.35}}], "change_in_the_fault's_energy_for_each_percent_of_those_sites_mJ_per_m2": {"about": "It's an estimate for dilute guests spread at random, with no segregation. One part sums the energies on the 6 atomic planes of Ta nearest the fault, and is uncertain by about 1.0, from the reference alone. The other is from the fault's own stress, as each per cent changes the lattice by +0.067%, taken as alike along all axes.", "r2SCAN": -12.8, "its_parts": {"from_the_sites": -13.6, "from_the_lattice": 0.8}}, "relaxation_volume_at_the_reference_from_the_cell's_pressure_r2SCAN_ang3": 3.6, "clean_fault_r2SCAN": {"energy_mJ_per_m2": 765, "expansion_along_the_normal_ang": 0.14, "volume_for_each_site_ang3": 18.17}, "perfect_crystal_r2SCAN": {"space_group": "Im-3m (229)", "unstrained_cell_to_which_the_indices_refer": {"a_ang": 3.305, "b_ang": 3.305, "c_ang": 3.305, "alpha": 90.0, "beta": 90.0, "gamma": 90.0}, "bulk_modulus_at_fixed_shape_and_sites_GPa": 200}, "structures_r2SCAN": {"about": "The atoms are those nearest the guest, in Å from it, with z along the fault's normal.", "cell_ang": [[7.633, -5.397, 0.0], [1.908, 10.794, 0.0], [-1.431, 0.0, 21.175]], "at_a_height_of_-1.24_ang": ["Sc 0.000 0.000 0.000", "Ta 1.457 0.036 2.525", "Ta -0.971 -1.353 -2.394", "Ta 0.969 1.364 -2.390", "Ta 2.917 -0.014 0.010", "Ta -1.464 -0.023 2.525", "Ta -2.923 0.024 0.011", "Ta 0.951 -2.821 -0.012", "Ta -0.952 2.828 -0.008", "Ta -1.915 -2.671 -0.016", "Ta 1.911 2.682 -0.015", "Ta 1.908 -1.353 -2.340", "Ta -1.911 1.362 -2.337", "Ta -0.491 -2.690 2.486", "Ta 0.488 2.698 2.489", "Ta 2.371 -2.647 2.480", "Ta -2.377 2.660 2.482", "Ta 3.816 -2.693 -0.002", "Ta -0.002 0.004 -4.680", "Ta -0.003 -4.046 -2.359", "Ta 3.817 1.347 -2.364", "Ta -3.821 -1.336 -2.366", "Ta -0.001 4.056 -2.358", "Ta -3.347 -2.716 2.480", "Ta 3.348 2.724 2.481", "Ta -4.312 0.017 2.495", "Ta 0.478 -1.340 4.837", "Ta -0.485 1.349 4.838"], "at_the_reference": ["Sc 0.000 0.000 0.000", "Ta 2.927 0.001 0.000", "Ta -2.927 -0.001 0.000", "Ta -0.974 2.764 0.000", "Ta 0.977 1.375 -2.396", "Ta -0.977 -1.375 2.396", "Ta 0.974 -2.764 0.000", "Ta 0.975 1.377 2.398", "Ta -0.975 -1.377 -2.398", "Ta 1.904 2.693 0.000", "Ta -1.904 -2.693 0.000", "Ta -1.907 1.352 2.337", "Ta -1.905 1.350 -2.338", "Ta 1.905 -1.350 2.338", "Ta 1.907 -1.352 -2.337", "Ta 3.816 -2.699 0.000", "Ta 3.821 1.346 2.346", "Ta -3.821 -1.346 -2.346", "Ta -0.003 4.053 -2.345", "Ta 3.821 1.349 -2.345", "Ta -3.821 -1.349 2.345", "Ta 0.003 -4.053 2.345", "Ta -0.001 4.054 2.345", "Ta 0.001 -4.054 -2.345", "Ta 0.001 0.000 -4.692", "Ta -0.001 0.000 4.692"]}, "run_times": ["r²SCAN relaxation of the perfect crystal, in the DFT code (1 atoms): 18 s on 8 vCPUs (AMD EPYC).", "r²SCAN single points of the perfect crystal, in the DFT code (9 atoms): 131 s on 8 vCPUs (AMD EPYC).", "r²SCAN relaxations and single points along a slip, in the DFT code (9 atoms): 742 s on 16 vCPUs (AMD EPYC).", "a search of a guest's sites and forms on the learned potential PET-MAD (108 atoms): 44 s on 16 vCPUs (AMD EPYC).", "r²SCAN runs of the wide cell without a guest, in the DFT code, 2 runs (108 atoms): 328 to 974 s each on 16 vCPUs (AMD EPYC, Intel Xeon).", "r²SCAN relaxation and single point of a guest at one site, in the DFT code, 5 runs (108 atoms): 1,910 to 10,073 s each on 16 vCPUs (AMD EPYC, Intel Xeon, Intel Xeon 6975P-C).", "PBEsol search for the perfect crystal's volume, in the DFT code (1 atoms): 7 s on 8 vCPUs (AMD EPYC).", "PBEsol single points on r²SCAN's structures, in the DFT code, 3 runs (108 atoms): 1,084 to 1,180 s each on 16 vCPUs (Intel Xeon 6975P-C).", "RPBE search for the perfect crystal's volume, in the DFT code (1 atoms): 6 s on 8 vCPUs (AMD EPYC).", "RPBE single points on r²SCAN's structures, in the DFT code, 3 runs (108 atoms): 1,345 to 3,141 s each on 16 vCPUs (AMD EPYC 9755, Intel Xeon 6975P-C, Intel Xeon Platinum 8259CL)."]}